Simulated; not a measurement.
{"reaction": "TaH3Cp2 + N2H4 → TaH3(NH2NH)Cp + CpH", "what": "Protolysis in the gas: the NH2NH of N2H4 takes the place of Cp on Ta, and that leaves with its H.", "abbreviations": {"CpH": "cyclopentadiene, C5H6", "Cp": "cyclopentadienyl, C5H5"}, "about": "One reaction of two uncharged molecules in the gas. The first is a precursor for atomic layer or chemical vapour deposition, a fragment of one or the product of its earlier exchanges, and the other a co-reactant, etchant, by-product or radical that it may meet. Such reactions run where doses overlap, and are only analogues of those on a surface. The reaction was listed by rule, so the same pair may react faster in another way, and its molecules may never have been made. Each is taken as a monomer, though some, such as BH3 and many of Al's, dimerise. Formulas show which atoms are joined, and no multiple bonds.", "method": {"program": "PySCF 2.15.1, in Gaussian basis sets with density fitting. Elements beyond Kr have scalar-relativistic core potentials, and lighter ones no relativity.", "search": "The learned potential OrbMol-v2 searched each molecule's shapes, conformers and spins. It sought the path from random guesses with the bonds half made, and by drawing the free molecules together, and followed each saddle down on both sides. Isomers of one complex are taken to interconvert freely.", "structures": "The lowest few forms of each molecule and the lowest path's saddles were relaxed in ωB97X-D3(BJ), in def2-TZVP with def2-SVP on C and H. So were that path's intermediates, and the reactants' complex and the deepest one where the potential binds them by over 34 kJ/mol, in one whole spin. That functional also gave the harmonic vibrations (by finite differences), the dipoles, the Mayer bond orders and the Hirshfeld charges, whose free atoms are spherical, spin-restricted Hartree–Fock ones.", "energies": "Single points on those structures in def2-TZVPD, with no counterpoise correction. ωB97M-V is the main method, and each molecule has the spin that is lowest in it. Open shells are unrestricted, and so is a singlet saddle, pair's complex or molecule with a partly filled d shell, where ωB97X-D3(BJ) finds that lower. Those states were tested for stability only in that functional, from which the others start. The d⁰ molecules of Cr, Ru and Os were tested too, unless a doubt says otherwise, but are taken as open shells only where all four functionals prefer that by 8 kJ/mol or more, since exact exchange favours it. Other singlet molecules are restricted and untested. r²SCAN has no exact exchange, and usually puts barriers too low. Spin–orbit coupling is left out, but for the levels of free O, OH and halogen atoms, which are from separate first-order PBE0 runs in our DFT code.", "thermal_terms": "Ideal gases at 1 bar, of rigid rotors with unscaled harmonic vibrations, each in one conformer. The entropy of modes under about 100 cm⁻¹ is damped by Grimme's formula. All the methods share these terms.", "rates": "Transition-state theory from the free reactants over each saddle, with Eckart's tunnelling. That is in series with their meeting, as hard spheres 5 Å across, and with the products' parting, by detailed balance with such a meeting (or for a single product, with its falling apart at kT/h). They're forward rates, in the limit of high pressure, with any complex in a steady state. An error of 10 kJ/mol changes one eightfold at 300 °C. The shared entropies' error can be tenfold too, and isn't in the spread."}, "known_errors": ["Against measurements on small molecules, ωB97M-V missed three of our five marks. Its reaction enthalpies are off by 7 kJ/mol on average (8%) in 27 cases with no transition metal, which passed, and by 20 (24%) in 14 with one, which missed. Its 16 rates of abstraction are off threefold on average, which passed. Its 12 other rates are off twentyfold, and their changes between like cases by 106%, which missed. The worst are its only two of transition metals: Ti(NMe2)4 with NH3 is ten million times too slow, for no known reason, and Fe(CO)4 with H2, which changes spin, 20,000 times too fast. Its 20 activation energies are off by 7 kJ/mol (42%), which missed. In that order CCSD(T), which lacks that Ti case, is off by 6%, 16%, elevenfold, eightfold and 21%. Four more cases have no calculated rate. Nearly all the rates are of silanes and germanes, and none is of Mo, W, Ru, Rh or Ir, nor of an exchange between centres, a silylation, an addition to an oxo or a transfer of O.", "In 47 random cases with a rate, most of them small, a separate search from other random starts gave one over ten times higher in 1 (2%), by 300,000 times, and over ten times lower in 2.", "DFT refines only the potential's lowest saddle for a stage, unless that fails. "], "molecules": {"TaH3Cp2": {"spin": "singlet", "reacting_bonds": ["Ta–C 2.38 Å, order 0.42; summed over that group's 5 donor atoms, 2.00"], "charges_e": ["Ta +0.25"], "dipole_D": 2.84, "symmetry_number": 2}, "N2H4": {"spin": "singlet", "reacting_bonds": ["H–N 1.02 Å, order 0.99"], "dipole_D": 2.04, "symmetry_number": 2}, "TaH3(NH2NH)Cp": {"spin": "singlet", "reacting_bonds": ["Ta–N 1.99 Å, order 1.01; summed over that group's 2 donor atoms, 1.47"], "charges_e": ["Ta +0.32"], "dipole_D": 3.77, "symmetry_number": 1}, "CpH": {"spin": "singlet", "reacting_bonds": ["H–C 1.11 Å, order 0.92"], "dipole_D": 0.49, "symmetry_number": 2}}, "reaction_enthalpy_at_298_K_kJ_mol": {"ωB97M-V": 86.4, "PW6B95-D3(BJ)": 99.2, "PBE0-D3(BJ)": 96.3, "r²SCAN-D4": 80.0, "range": "19.2 kJ/mol, 21% of their mean size", "signs": "agree"}, "of_which_zero_point_kJ_mol": -8.8, "reaction_entropy_at_298_K_J_mol_K": 24.8, "ωB97M-V_reaction_free_energy_at_1_bar_kJ_mol": {"100 °C": 77.0, "200 °C": 74.2, "300 °C": 71.2, "400 °C": 68.2}, "paths": [{"whole_spin": "singlet", "tries": 228, "path": "The lowest found. A lower one may exist.", "stages": [{"imaginary_mode_cm-1": "1050i", "enthalpy_over_the_free_reactants_at_298_K_kJ_mol": {"ωB97M-V": 136.5, "PW6B95-D3(BJ)": 136.3, "PBE0-D3(BJ)": 125.5, "r²SCAN-D4": 107.5, "range": "29.0 kJ/mol, 23% of their mean size", "signs": "agree"}, "of_which_zero_point_kJ_mol": -8.2, "entropy_at_298_K_J_mol_K": -168.0, "parting": ["Ta–C 2.96 Å, order 0.22; summed over that group's 5 donor atoms, 0.37", "H–N 1.44 Å, order 0.31"], "forming": ["Ta–N 2.15 Å, order 0.63; summed over that group's 2 donor atoms, 1.15", "H–C 1.31 Å, order 0.59"], "charge_on_the_first_reactants_atoms_e": -0.21, "structure_Å": "Ta 0.00 0.00 0.00; C 2.94 1.32 2.56; H 3.36 2.32 2.73; C 3.18 0.51 1.49; H 3.85 0.74 0.66; C 2.37 -0.69 1.63; H 2.41 -1.58 0.99; C 1.68 -0.61 2.83; H 1.03 -1.39 3.23; C 1.89 0.71 3.38; H 1.71 0.97 4.43; C 1.94 -0.21 -1.43; H 2.92 -0.40 -1.02; C 1.01 -1.19 -1.85; H 1.15 -2.26 -1.82; C -0.15 -0.51 -2.33; H -1.04 -0.98 -2.74; C 0.07 0.89 -2.21; H -0.61 1.67 -2.52; C 1.36 1.08 -1.63; H 1.83 2.03 -1.39; H -1.39 1.00 -0.38; H -1.47 -0.86 -0.36; H -0.03 -1.72 0.44; N 0.04 1.47 1.56; H 0.99 1.27 2.61; H -0.37 2.40 1.53; N -0.94 0.49 1.93; H -0.73 0.07 2.83; H -1.90 0.80 1.86"}], "lowest_complexes_found": [{"what": "the products' complex", "enthalpy_over_the_free_reactants_at_298_K_kJ_mol": {"ωB97M-V": 65.1, "PW6B95-D3(BJ)": 77.8, "PBE0-D3(BJ)": 73.7, "r²SCAN-D4": 59.5, "range": "18.3 kJ/mol, 27% of their mean size", "signs": "agree"}, "entropy_at_298_K_J_mol_K": -119.9, "parting": ["Ta–C 4.25 Å, order 0.00", "H–N 2.93 Å, order 0.00"], "forming": ["Ta–N 1.99 Å, order 1.04; summed over that group's 2 donor atoms, 1.52", "H–C 1.10 Å, order 0.90"], "charge_on_the_first_reactants_atoms_e": -0.09}]}], "rates": {"°C": [100, 200, 300, 400], "log10_rate_constant_cm3_per_molecule_and_s": {"ωB97M-V": [-34.0, -29.9, -27.2, -25.2], "PW6B95-D3(BJ)": [-34.0, -29.9, -27.2, -25.2], "PBE0-D3(BJ)": [-32.5, -28.7, -26.2, -24.4], "r²SCAN-D4": [-29.9, -26.7, -24.5, -23.0], "range": [4.1, 3.2, 2.7, 2.2]}, "ωB97M-V_log10_chance_per_collision": [-24.6, -20.6, -17.9, -16.0], "ωB97M-V_limited_at_300_°C_by": "a saddle", "ωB97M-V_tunnelling_factor_at_the_highest_saddle": [2.2, 1.6, 1.4, 1.3]}, "run_times": ["search over shapes, conformers and spins, with the learned potential OrbMol-v2, 4 runs (6 to 24 atoms): 16 to 188 s each on 4 vCPUs (AMD EPYC, Intel Xeon).", "ωB97X-D3(BJ) relaxations and vibrations, and single points in four functionals, in PySCF, 2 runs (19 to 24 atoms): 1,600 to 2,384 s each on 8 vCPUs (AMD EPYC).", "ωB97X-D3(BJ) relaxations and vibrations, and single points in four functionals, in PySCF, 2 runs (6 to 11 atoms): 35 to 154 s each on 4 vCPUs (AMD EPYC).", "search for a reaction's path, with the learned potential OrbMol-v2, 2 runs (30 atoms): 2,093 to 2,636 s each on 16 vCPUs (AMD EPYC).", "ωB97X-D3(BJ) saddle search and vibrations, and single points in four functionals, in PySCF (30 atoms): 2,085 s on 16 vCPUs (AMD EPYC).", "ωB97X-D3(BJ) relaxation of a complex, its vibrations, and single points in four functionals, in PySCF (30 atoms): 2,964 s on 16 vCPUs (AMD EPYC)."]}